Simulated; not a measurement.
{"formula": "NaY(NH2)4", "space_group": "Cc", "property": "band gap", "method": {"name": "HSE06, without phonons or spin–orbit coupling, but for the values that name the coupling", "program": "dft", "known_error": "In our tests on crystals other than halides to which it gave 4 to 6 eV, HSE06 missed 14 measured band gaps by 0.4 eV on average, nearly always too narrow, and 28 edges of absorption by as much, either way."}, "notes": ["HSE06's band edges were sought on its k-mesh, at points where the ground state's bands lie at or near their edges, and where its own levels pointed to a narrower gap. So a place that symmetry doesn't fix is usually taken from those bands, and is only rough.", "Coordinates of k are in the reciprocal axes of the conventional cell."], "values": {"band_gap_eV": 4.41, "gap_type": "indirect", "valence_top_at": "near k = (0.4, 0.92, −0.1)", "conduction_bottom_at": "Γ", "least_direct_gap_eV": 4.49, "least_direct_gap_at": "Γ", "band_gap_with_spin_orbit_eV": 4.41}, "structure": {"cell": {"a": 7.029, "b": 15.454, "c": 6.007, "beta": 124.49}, "sites": [["Na", "4a", 0, 0.045, 0], ["Y", "4a", 0.0184, 0.1841, 0.5012], ["N", "4a", 0.2469, 0.0733, 0.5019], ["N", "4a", 0.2649, 0.3037, 0.5194], ["N", "4a", 0.273, 0.1973, 0.9821], ["N", "4a", 0.278, 0.4203, 0.01], ["H", "4a", 0.1414, 0.3484, 0.3991], ["H", "4a", 0.1643, 0.4511, 0.8318], ["H", "4a", 0.1726, 0.3919, 0.0546], ["H", "4a", 0.2027, 0.2146, 0.0843], ["H", "4a", 0.3276, 0.283, 0.4119], ["H", "4a", 0.3583, 0.08, 0.4459], ["H", "4a", 0.349, 0.0467, 0.6901], ["H", "4a", 0.3889, 0.1499, 0.0965]], "relaxed_in": "r²SCAN", "starting_structure": "a guess, made by putting other elements into another crystal's structure, and relaxing or resizing it with learned potentials"}, "ground_state": {"method": "r²SCAN", "program": "dft", "energy_above_hull_meV_per_atom": 0, "band_gap_eV": 3.5, "magnetic_order": "none"}, "notes_on_the_results": {"notes": ["Spin–orbit coupling doesn't change the gap in r²SCAN on this structure, and so is taken not to change HSE06's."]}, "run_times": {"this_property": ["HSE06 single point with band energies (28 atoms, 20 k-points, bands at 4 k-points): 14 s on 16 vCPUs (AMD EPYC).", "r²SCAN+SOC single point with band energies (28 atoms, 40 k-points, with a search for the band edges over many further k-points): 34 s on 16 vCPUs (AMD EPYC).", "Together these used 13 vCPU-minutes.", "Of these, the runs added for a study of the band edges with spin–orbit coupling (methods run: r²SCAN+SOC) used 9.1 vCPU-minutes.", "A calculation may also rest on runs that weren't added for it."]}}